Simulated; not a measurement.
{"formula": "HfAs2O7", "space_group": "C2/c", "property": "effective masses", "method": {"name": "r²SCAN without spin–orbit coupling or phonons, as the bare bands' conductivity masses, averaged over each edge's carriers at 300 K", "program": "The DFT code and BoltzTraP2 26.3.1", "known_error": "We have no test on bands as narrow as its holes', whose masses depend strongly on the functional, and whose real carriers often hop as small polarons, while in our tests the electrons' masses of 12 semiconductors were 8% off HSE06's."}, "notes": ["A carrier's mass is the harmonic mean over directions.", "The distance to the next band is the least at one k-point, among the states within 0.1 eV of the edge.", "Coordinates of k are in the reciprocal axes of the conventional cell.", "The remaining notes are on the crystal's structure and ground state.", "The gap in r²SCAN is typically 20 to 30% too narrow, by our tests."], "structure": {"cell": {"a": 7.126, "b": 8.267, "c": 9.793, "beta": 103.17}, "sites": [["Hf", "4a", 0, 0, 0], ["As", "8f", 0.1895, 0.364, 0.2012], ["O", "4e", 0, 0.4667, 0.25], ["O", "8f", 0.1037, 0.1882, 0.1315], ["O", "8f", 0.1434, 0.16, 0.6505], ["O", "8f", 0.2411, 0.017, 0.9147]], "relaxed_in": "r²SCAN", "starting_structure": "a guess, made by putting other elements into another crystal's structure, and relaxing or resizing it with learned potentials"}, "values": {"electron_mass_mₑ": 0.55, "electron_masses_by_direction_mₑ": {"at 9° from [10−1]": 0.45, "at 9° from [101]": 0.58, "along b": 0.65}, "electron_density_of_states_mass_mₑ": 0.54, "effective_density_of_conduction_states_at_300_K_per_cm3": 9.8e+18, "conduction_bottom_at": "Γ", "distance_to_the_next_conduction_band_eV": 0.78, "hole_mass_mₑ": 4.6, "hole_masses_by_direction_mₑ": {"along b": 3.2, "at 12° from [10−1]": 3.4, "at 7° from [101]": 20}, "hole_density_of_states_mass_mₑ": 6.0, "effective_density_of_valence_states_at_300_K_per_cm3": 3.7e+20, "valence_top_at": "near k = (0.09, 0, 0.21)", "distance_to_the_next_valence_band_eV": 0.0}, "ground_state": {"method": "r²SCAN", "program": "dft", "energy_above_hull_meV_per_atom": 5, "magnetic_order": "none"}, "notes_on_the_results": {"notes": ["The valence band comes within 0.02 eV of its top at Γ too.", "The remaining notes are on the crystal's structure and ground state.", "The crystal lies 5 meV per atom above another structure of this formula, one built by analogy with a form of TiAs₂O₇, in space group P2_1/c."]}, "run_times": {"this_property": ["r²SCAN single point with band energies, 6 runs (20 atoms, 45 k-points): from 9 s (bands at 44 k-points) to 37 s (bands at 225 k-points) on 16 vCPUs (AMD EPYC), summing to 2.3 min.", "BoltzTraP2, band interpolation and Boltzmann transport (20 atoms, 8 bands, 584 irreducible k-points): 25 s on 4 vCPUs (Intel Xeon).", "Together these used 39 vCPU-minutes."]}}